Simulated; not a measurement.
{"formula": "PtPS", "space_group": "Pbcn", "property": "effective masses", "method": {"name": "r²SCAN+rVV10 without spin–orbit coupling or phonons, as the bare bands' conductivity masses, averaged over each edge's carriers at 300 K", "program": "The DFT code and BoltzTraP2 26.3.1", "known_error": "In our tests against HSE06 with spin–orbit coupling, r²SCAN's mean masses were 8% off for the electrons of 12 semiconductors and 13% off for the holes of nine, which were mostly too light."}, "notes": ["The layers lie in the bc plane.", "A carrier's mass is the harmonic mean over directions.", "The distance to the next band is the least at one k-point, among the states within 0.1 eV of the edge.", "Spin–orbit coupling on its heavy atoms can change the masses markedly.", "Spin–orbit coupling splits a degenerate valence top, and can make the holes' density-of-states mass lighter.", "Coordinates of k are in the reciprocal axes of the conventional cell.", "The remaining notes are on the crystal's structure and ground state.", "The gap in r²SCAN+rVV10 is typically 20 to 30% too narrow, by our tests."], "caution": "The crystal's structure or ground state is in some doubt; see the notes after the results.", "values": {"electron_mass_mₑ": 1.1, "electron_masses_by_direction_mₑ": {"along c": 0.6, "along b": 1.3, "along a": 3.5}, "electron_mass_within_layers_mₑ": 0.83, "electron_density_of_states_mass_mₑ": 4.9, "effective_density_of_conduction_states_at_300_K_per_cm3": 2.7e+20, "conduction_bottom_at": "near k = (0.39, 0.36, 0.38)", "distance_to_the_next_conduction_band_eV": 0.0, "hole_mass_mₑ": 1.5, "hole_masses_by_direction_mₑ": {"along a": 1.0, "along b": 1.3, "along c": 3.8}, "hole_mass_within_layers_mₑ": 1.9, "hole_density_of_states_mass_mₑ": 2.9, "effective_density_of_valence_states_at_300_K_per_cm3": 1.2e+20, "valence_top_at": "zone-boundary point k = (0.5, 0.5, 0)", "distance_to_the_next_valence_band_eV": 0.0}, "structure": {"cell": {"a": 13.922, "b": 5.644, "c": 5.668}, "sites": [["Pt", "8d", 0.1095, 0.2461, 0.1584], ["P", "8d", 0.0793, 0.1311, 0.7825], ["S", "8d", 0.1498, 0.3653, 0.5453]], "relaxed_in": "r²SCAN+rVV10", "starting_structure": "a guess, made by putting other elements into another crystal's structure, and relaxing or resizing it with learned potentials"}, "ground_state": {"method": "r²SCAN+rVV10", "program": "dft", "energy_above_hull_meV_per_atom": 12, "magnetic_order": "none"}, "notes_on_the_results": {"notes": ["Two bands meet at the valence top, to within 5 meV.", "The remaining notes are on the crystal's structure and ground state.", "Learned potentials relaxed some other structures of this formula and put them higher, and DFT didn't calculate them, so one may still be lower."]}, "run_times": {"this_property": ["r²SCAN+rVV10 single point with band energies, 6 runs (24 atoms, 24 k-points): from 11 s (bands at 36 k-points) to 58 s (bands at 233 k-points) on 16 vCPUs (AMD EPYC), summing to 4.0 min.", "r²SCAN+rVV10 single point with band energies (24 atoms, 24 k-points, bands at 2 k-points): 16 s on 4 vCPUs (AMD EPYC).", "BoltzTraP2, band interpolation and Boltzmann transport (24 atoms, 14 bands, 733 irreducible k-points): 34 s on 4 vCPUs (AMD EPYC).", "Together these used 68 vCPU-minutes."]}}